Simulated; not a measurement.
{"property": "segregation of a dopant, solute or vacancy to a planar fault", "host": "ZnS", "host_structure": "zinc-blende", "fault": "intrinsic stacking fault on (1 1 1)", "guest": "N on a site of S, at a charge of −1", "series": ["Guests on sites of S at the intrinsic stacking fault on (1 1 1) in zinc-blende ZnS"], "definition": "A segregation energy is that of the cell with the guest at a site, less that with it at the reference, 12.1 Å from the fault's middle. A negative one means that the fault binds the guest. The cell has a uniform background of opposite charge, and no free carriers. The record is for this charge alone, which needn't be the stable one. The fault is polar: in r²SCAN an electron's potential energy steps by +0.022 eV across it, as the height rises towards the cation face. So a negative guest lies 0.022 eV higher anywhere above the fault, until free carriers screen the step. Its energies are shifted to count from the crystal on the other side, with the repeated cell's own field taken out. Every method takes r²SCAN's step, so they agree more than they otherwise would.", "method": "r²SCAN, with plane waves and PAW, in a fixed periodic cell of 192 sites, in which the faults lie 25 Å apart and the guest 13.2 Å from its images. The learned potential PET-MAD, which knows no charge, relaxed 24 starts, with the guest or its neighbours pushed off each site. r²SCAN relaxed every atom, from each ideal site, shaken and without symmetry. The plane waves faded out smoothly about a cutoff of 510 eV, with Gaussian smearing of 0.01 eV, and energies are taken to zero width. The k-mesh was 2×2×1, shifted off Γ. The DFT code's search for lower electronic states ran on each final structure, and included magnetic ones. HSE06 and PBEsol repeated the main sites as single points on r²SCAN's structures, at 480 and 480 eV. The structures were scaled by 0.994 for PBEsol, which brings the pure host to that functional's own volume. There is no spin–orbit coupling, and no vibration or temperature. Neighbours are listed out to 2.85 Å, or to 1.22 times the nearest one's distance if that is more.", "known_errors": "No segregation energy has been checked against a measurement. Wider or longer cells moved ten guests' energies by 0.003 eV (3%) on average, and at most by 0.019. A search with about three times the starts, and harder shakes, changed one of 32 cases drawn at random by over 0.01 eV: an interstitial H, by 0.08. None of those guests had a lone pair.", "segregation_energy_on_the_site_nearest_the_fault's_middle_eV": {"r2SCAN": 0.035, "HSE06": 0.024, "PBEsol": 0.037}, "agreement": "The methods agree on the sign. They span 0.013, or 41% of their mean size.", "lowest_site_near_the_fault": {"height_ang": -3.51, "segregation_energy_eV": {"r2SCAN": 0.009, "HSE06": 0.004, "PBEsol": 0.011}}, "sites": [{"height_ang": -0.39, "segregation_energy_eV": {"r2SCAN": 0.035, "HSE06": 0.024, "PBEsol": 0.037}, "r2SCAN": {"without_the_guest": {"stacking": "hexagonal", "neighbours_ang": "4 Zn at 2.337", "bader_charge_e": -0.98}, "neighbours_ang": "4 Zn at 1.953", "move_off_the_site_ang": 0.01, "bader_charge_e": -1.5, "gap_on_a_mesh_that_misses_the_band_edges_eV": 3.06}}, {"height_ang": 2.73, "segregation_energy_eV": {"r2SCAN": 0.037, "HSE06": 0.03, "PBEsol": 0.037}, "r2SCAN": {"without_the_guest": {"stacking": "hexagonal", "neighbours_ang": "4 Zn at 2.335", "bader_charge_e": -0.97}, "neighbours_ang": "4 Zn at 1.952", "move_off_the_site_ang": 0.0, "bader_charge_e": -1.5, "gap_on_a_mesh_that_misses_the_band_edges_eV": 3.06}}, {"height_ang": -3.51, "segregation_energy_eV": {"r2SCAN": 0.009, "HSE06": 0.004, "PBEsol": 0.011}, "r2SCAN": {"without_the_guest": {"stacking": "cubic", "neighbours_ang": "4 Zn at 2.336", "bader_charge_e": -0.97}, "neighbours_ang": "4 Zn at 1.952", "move_off_the_site_ang": 0.01, "bader_charge_e": -1.49, "gap_on_a_mesh_that_misses_the_band_edges_eV": 3.09}}, {"height_ang": 5.84, "segregation_energy_eV": {"r2SCAN": 0.023}, "r2SCAN": {"without_the_guest": {"stacking": "cubic", "neighbours_ang": "4 Zn at 2.334", "bader_charge_e": -0.97}, "neighbours_ang": "4 Zn at 1.952", "move_off_the_site_ang": 0.0, "bader_charge_e": -1.49, "gap_on_a_mesh_that_misses_the_band_edges_eV": 3.08}}, {"height_ang": -9.74, "segregation_energy_eV": {"r2SCAN": 0.0}, "r2SCAN": {"without_the_guest": {"stacking": "cubic", "neighbours_ang": "4 Zn at 2.334", "bader_charge_e": -0.97}, "neighbours_ang": "4 Zn at 1.952", "move_off_the_site_ang": 0.0, "bader_charge_e": -1.49, "gap_on_a_mesh_that_misses_the_band_edges_eV": 3.14}}, {"height_ang": 12.07, "role": "the reference", "stands_at_eV": 0.022, "r2SCAN": {"without_the_guest": {"stacking": "cubic", "neighbours_ang": "4 Zn at 2.334", "bader_charge_e": -0.97}, "neighbours_ang": "4 Zn at 1.952", "move_off_the_site_ang": 0.0, "bader_charge_e": -1.49, "gap_on_a_mesh_that_misses_the_band_edges_eV": 3.13}}], "clean_fault_r2SCAN": {"energy_mJ_per_m2": 12.4, "expansion_along_the_normal_ang": 0.019, "volume_for_each_site_ang3": 19.59}, "perfect_crystal_r2SCAN": {"space_group": "F-43m (216)", "unstrained_cell_to_which_the_indices_refer": {"a_ang": 5.39, "b_ang": 5.39, "c_ang": 5.39, "alpha": 90.0, "beta": 90.0, "gamma": 90.0}, "bulk_modulus_at_fixed_shape_and_sites_GPa": 79, "unstrained_gap_eV": 2.71}, "structures_r2SCAN": {"about": "The atoms are those nearest the guest, in Å from it, with z along the fault's normal.", "cell_ang": [[11.435, -6.602, 0.0], [0.0, 13.203, 0.0], [0.0, 0.0, 24.915]], "at_a_height_of_-0.39_ang": ["N 0.000 0.000 0.000", "Zn 0.000 0.000 -1.952", "Zn 1.595 0.921 0.649", "Zn 0.000 -1.842 0.649", "Zn -1.595 0.921 0.649", "S 1.878 1.084 3.053", "S -1.877 1.084 3.053", "S 1.881 3.239 0.004", "S 3.745 0.009 0.004", "S -1.865 -3.248 0.004", "S 0.000 -2.168 3.053", "S 1.865 -3.248 0.004", "S -3.745 0.009 0.004", "S -1.880 3.239 0.004", "S 1.861 1.074 -3.071", "S 0.000 -2.149 -3.071", "S -1.861 1.074 -3.072", "Zn 0.000 0.000 3.896"], "at_the_reference": ["N 0.000 0.000 0.000", "Zn 0.000 0.000 -1.950", "Zn -1.596 -0.921 0.644", "Zn 0.000 1.842 0.644", "Zn 1.596 -0.921 0.644", "S -1.881 -1.085 3.042", "S 1.861 1.075 -3.058", "S 0.000 2.172 3.042", "S 1.881 -1.086 3.042", "S 0.000 -2.149 -3.058", "S -1.861 1.075 -3.058", "S 1.864 3.250 0.011", "S 3.745 -0.010 0.011", "S -1.882 -3.238 0.011", "S 1.882 -3.238 0.011", "S -3.746 -0.011 0.011", "S -1.864 3.250 0.011"]}, "run_times": ["r²SCAN relaxation of the perfect crystal, in the DFT code (2 atoms): 7 s on 8 vCPUs (AMD EPYC).", "r²SCAN relaxation of a fault, with single points of it and of the perfect crystal, in the DFT code, 2 runs (16 to 28 atoms): 29 to 82 s each on 16 vCPUs (AMD EPYC).", "a search of a guest's sites and forms on the learned potential PET-MAD (192 atoms): 91 s on 16 vCPUs (AMD EPYC).", "r²SCAN runs of the wide cell without a guest, in the DFT code, 2 runs (192 atoms): 38 to 81 s each on 16 vCPUs (AMD EPYC, AMD EPYC 9755).", "r²SCAN relaxation and single point of a guest at one site, in the DFT code, 6 runs (192 atoms): 659 to 789 s each on 16 vCPUs (AMD EPYC 9755, Intel Xeon 6975P-C).", "HSE06 single points on r²SCAN's structures, in the DFT code (192 atoms): 113 s on one H100.", "PBEsol search for the perfect crystal's volume, in the DFT code (2 atoms): 4 s on 8 vCPUs (AMD EPYC).", "PBEsol single points on r²SCAN's structures, in the DFT code, 4 runs (192 atoms): 233 to 314 s each on 16 vCPUs (AMD EPYC 9755, Intel Xeon 6975P-C)."]}